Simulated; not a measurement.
{"capacitor": "A film of wurtzite Al₀.₆₇Sc₀.₃₃N (0001), 8 cation planes thick, at the polar bulk's lattice, between C-ended TiC(111) electrodes", "model": "It's a periodic stack at 0 K, which starts as one domain with abrupt, coherent interfaces, though the search may move their outermost anions. One slab of the electrode joins the film's top to the next image's bottom, which shorts the capacitor. The cell's area is 27.6 Å², each plane has 3 of the film's cations, and the electrodes are strained onto it. The alloy is one ordered arrangement, with the same composition in every layer, and its rarer cations in zigzag chains of neighbours across the film, so its gap can differ from a random alloy's. Unless a change is named, the film starts stoichiometric, in whole bilayers. Polarisation is counted from the flat, layered form's, so it points to the metal-polar face.", "method": "Plane-wave PAW DFT in VASP 6.6.1 at 520 eV, with 6 irreducible k-points, Gaussian smearing of 0.15 eV and no spin. For each face the learned potential PET-MAD proposed structures, from a basin-hopping search of the registry and the outermost atoms' places, at one orientation of the electrode. Where it found several low ones, they were ranked by three DFT steps each, in a film of 6 cation planes whose middle was held as in the bulk. The whole stack's atoms and its third cell vector were then relaxed in r²SCAN+rVV10, with PET-MAD proposing the steps. Every other method is a single point on that structure. A barrier is the distance from the Fermi level to the film's band edge, extrapolated to its outermost cations along the straight line of the electrostatic potential at its middle's atoms, whose slope is the field. In a polar (001) fluorite that line is fitted with a tail from each face, which falls to 31% a plane, so its field is the one that the middle would have without the faces' distortions. r²SCAN+rVV10's edges are those of a crystal that repeats the film's middle, on a Γ-centred mesh and without spin–orbit coupling. Each other method's edges are those, moved by its difference from r²SCAN+rVV10 in the bulk. r²SCAN+rVV10, PBEsol, LDA and RPBE, whose gaps are too small, are each self-consistent in the whole stack, as is TASK, whose gap is wider. The values with HSE06's edges keep r²SCAN+rVV10's potential and Fermi level in the stack. Here HSE06 is also self-consistent in the whole stack, electrode included, on a coarser mesh of 2 irreducible k-points. Its difference from r²SCAN+rVV10 on that mesh is added to r²SCAN+rVV10's values on the usual one. A hybrid isn't reliable in metals, so neither HSE06 value is a reference for the other. As a second code, Quantum ESPRESSO 7.5 repeats PBEsol on the same structure and k-points, with PseudoDojo's norm-conserving pseudopotentials at 84 Ry.", "known_errors": "These ideal interfaces miss our marks against measured ones, which are rough, oxidised and full of defects. Our 52 barriers with HSE06's edges are a mean of 0.6 eV (28%) off, counting three that we couldn't calculate as wholly wrong, and their changes between electrodes 0.47 eV (94%), with 71% of signs right. In GaN the Fermi level always came out too near the valence band, by up to 1.2 eV. In our own tests, HSE06 in the whole stack differed from its edges alone by a mean of 0.15 eV, and by up to 0.7 (25%). An electrode twice as thick moved two stacks' barriers by up to 0.07 eV (3%), and Quantum ESPRESSO matched VASP's PBEsol barriers to a mean of 0.01 eV (under 1%). Faces of nearly the same energy can have very different barriers, and the search can miss a lower one. Between HfO₂, Hf₀.₅Zr₀.₅O₂ and ZrO₂ on one electrode, beyond the usual shift between those films, 30% of the barriers differed by over 0.25 eV (14% of their mean), and the worst by 2.5 eV, which can reverse the change on switching. So such a difference may come from the face that was found, and not from the film or electrode.", "numerical_checks": "The relaxation took 4 DFT points, and left a largest force of 0.022 eV/Å. A single point with spin ended with no moment over 0.05 µB. A finer k-mesh moves PBEsol's barriers by up to 0.025 eV (0.9% of its gap), and the voltage across the film from -1.360 to -1.324 V (by 3%).", "doubts": ["The electrode is strained by up to 7.1%.", "Some of these results are doubtful; see the notes after them."], "the_film's_bulk": {"lattice": "stress-free", "atoms_in_its_cell": 12, "that_cell's_r²SCAN+rVV10_edges_A": [5.636, 5.657, 4.96], "angles_deg": [90.0, 90.0, 119.9], "gaps_eV": {"r²SCAN+rVV10": 3.28, "PBEsol": 2.8, "LDA": 2.75, "RPBE": 2.94, "TASK": 3.93, "HSE06": 4.2}, "the_polar_phase's_r²SCAN+rVV10_polarisation_across_the_film_uC_per_cm2": 106.3, "its_PBEsol_optical_permittivity": 5.7}, "the_electrodes": {"crystal": "rock-salt TiC", "face": "C-ended TiC(111)", "r²SCAN+rVV10_bulk_a_b_c_A": [4.319, 4.319, 4.319], "principal_strains_to_fit_the_film_percent": [7.1, 6.6], "atomic_planes": 7, "atoms_in_its_first_plane": {"C": 3}}, "outcome_polarised_upwards": "It stays polar, with 91% of the bulk's polarisation across its middle.", "barriers_at_the_bottom_and_top_eV": {"HSE06's edges on r²SCAN+rVV10's line-up": {"for_electrons": [3.22, 1.71], "for_holes": [0.59, 2.1]}, "r²SCAN+rVV10": {"for_electrons": [2.88, 1.37], "for_holes": [0.01, 1.53]}, "PBEsol": {"for_electrons": [2.47, 1.11], "for_holes": [-0.06, 1.3]}, "LDA": {"for_electrons": [2.44, 1.08], "for_holes": [-0.08, 1.28]}, "RPBE": {"for_electrons": [2.61, 1.21], "for_holes": [-0.06, 1.35]}, "TASK": {"for_electrons": [3.44, 1.75], "for_holes": [0.1, 1.79]}, "HSE06 in the whole stack": {"for_electrons": [3.48, 1.72], "for_holes": [0.33, 2.09]}, "PBEsol in Quantum ESPRESSO": {"for_electrons": [2.49, 1.13], "for_holes": [-0.07, 1.3]}}, "upward_field_in_the_film_MV_per_cm": {"r²SCAN+rVV10": -8.7, "PBEsol": -7.8, "LDA": -7.8, "RPBE": -8.1, "TASK": -9.7, "HSE06 in the whole stack": -10.1, "PBEsol in Quantum ESPRESSO": -7.8}, "barriers_on_the_coarser_mesh_eV": {"r²SCAN+rVV10": {"for_electrons": [2.89, 1.41], "for_holes": [0.01, 1.49]}, "HSE06": {"for_electrons": [3.48, 1.76], "for_holes": [0.33, 2.05]}}, "notes_on_the_results": {"doubts": ["In this stack, the bottom electrode's plane 1, counted from the film, rearranged, with atoms 1.4 Å (rms) from its crystal's sites.", "In this stack, the top electrode's plane 1, counted from the film, rearranged, with atoms 1.0 Å (rms) from its crystal's sites.", "In this stack, the bottom face reacted in the search and isn't abrupt, as the electrode took 1 of the film's N in each cell, against 3 of its cations in a plane.", "In this stack, in r²SCAN+rVV10 a band edge at a face is within 0.3 eV of the Fermi level or past it, so carriers may spill into the film and screen it more than they would with the true gap."]}, "run_times": ["search for an interface's structure with the learned potential PET-MAD, 2 runs (45 atoms): 219 to 288 s each on 32 vCPUs (AMD EPYC, Intel Xeon).", "first relaxation of a capacitor with the learned potential PET-MAD, 6 runs (57 to 69 atoms): 11 to 16 s each on 8 vCPUs (AMD EPYC, Intel Xeon).", "PBEsol single points of a capacitor, and of a crystal that repeats its film's middle, in Quantum ESPRESSO (69 atoms): 556 s on 32 vCPUs (Intel Xeon)."]}